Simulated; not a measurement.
{"material": "P-4m2 CdZnTe₂(100) [zincblende (110)] on Pmn2₁ AgCd₂GaS₄(100)", "family": "junctions of semiconductors and insulators", "design": {"substrate": "AgCd2GaS4", "film": "CdZnTe2", "fit": 1}, "method": "One abrupt interface between two stoichiometric slabs in vacuum, at 0 K, with the film strained to the substrate. Indices are on the axes of each space group's standard setting. Each crystal was relaxed beforehand in r²SCAN+rVV10 in VASP. The learned potential PET-MAD ranked its faces and endings, and with D3 chose the arrangement, and but for magnetic metals and some other magnets set the film's thinning and inner displacements and each slab's far face, which DFT holds as they are. r²SCAN+rVV10 in our DFT code (PAW, 480 eV, dipole correction) relaxed up to 6 Å on each side of the interface, and the same atoms of each slab alone, for up to three pairs of endings. The values are those of the pair with the highest work of separation less the cost of its two cuts, which is the potential's less what the bare slabs gain in DFT. Band edges are those of the unstrained bulk crystals in HSE06, plus any spin–orbit shift from r²SCAN in VASP, lined up by the atoms' potentials in each slab's middle, and followed to the interface along any field there.", "check_against_measurements": {"summary": "The valence offsets were compared with published measurements on 103 pairs, whatever face was measured, and the conduction offsets on 40, many of them derived from measured gaps. They were 0.91 and 0.93 eV off (root mean square). Half of the valence offsets were within 0.38 eV, but 19 missed by over 1 eV, and the worst by 3.9 eV. Sorted afterwards, those with a face that is said to be made neutral by a partly filled plane, or with a warning of a field, did no better than predicting no change, and those with a gap of over 6 eV were about 1.2 eV off. The work and the dipole are unchecked. About a fifth of the library was added after this comparison: most of its magnets, ordered alloys and semimetals, every crystal of over 24 atoms, and those with Pr, Nd or a noble gas.", "properties": {"valence offset": {"bar": "missed, with a mean error in a change of 0.92 eV, against a bar of 0.35 and 1.76 for predicting no change", "least_change_taken_as_resolved": "0.95 eV"}, "conduction offset": {"bar": "missed, with a mean error in a change of 0.70 eV, against a bar of 0.35 and 1.42 for predicting no change", "least_change_taken_as_resolved": "0.95 eV"}}}, "warnings": ["Under this face, CdZnTe₂'s ordered cell has planes with unlike shares of Cd and Zn, where a random alloy's are alike. So its bare levels and the values belong to this ordering and ending, and needn't be the alloy's.", "CdZnTe₂ is a small ordered cell, which stands for a crystal whose mixed atoms are usually disordered. Its gap and band edges may differ from a random one's by a few tenths of an eV.", "Nothing tests how far the two crystals would react in time, or whether this interface could be grown. Other faces, endings or oxygen contents can give very different values."], "substrate": {"formula": "AgCd2GaS4", "space_group": "Pmn2_1", "lattice_lengths_A": [8.135, 6.902, 6.609], "face": "(100)", "cells_in_the_ending": 1, "outer_planes_before_relaxing": "Cd₂S₂, AgGaS₂ at 2.2 Å", "on_the_relaxed_bare_face": "each element's outermost atom lies at a depth of 0.0 Å for S, 0.9 Å for Cd, 2.3 Å for Ag and 2.4 Å for Ga", "hse06_gap_eV": 2.23, "r2scan_rvv10_gap_without_spin_orbit_coupling_eV": 1.56, "spin_orbit_coupling_included": true, "bare_ionisation_energy_eV": 6.57, "bare_electron_affinity_eV": 4.34}, "film": {"formula": "CdZnTe2", "space_group": "P-4m2", "lattice_lengths_A": [4.431, 4.431, 6.381], "face": "(100)", "cells_in_the_ending": 1, "outer_planes_before_relaxing": "CdTe, ZnTe at 2.2 Å", "on_the_relaxed_bare_face": "each element's outermost atom lies at a depth of 0.0 Å for Te, 0.7 Å for Cd and 2.2 Å for Zn", "note": "The lattice lengths are the unstrained crystal's, and the bare levels the strained film's.", "hse06_gap_eV": 1.53, "r2scan_rvv10_gap_without_spin_orbit_coupling_eV": 1.36, "spin_orbit_coupling_included": true, "bare_ionisation_energy_eV": 5.34, "bare_electron_affinity_eV": 3.81}, "fit": "3 cells of CdZnTe₂(100) on 2 of AgCd₂GaS₄(100), with [001] along [001], in 91.2 Å² and 156 atoms; the film is strained by +3.9% and +3.6% in the plane and −2.5% along its normal", "values": {"valence_offset_eV": 0.98, "conduction_offset_eV": 0.28, "work_of_separation_J_per_m2": 0.37, "shortest_distance_across_A": 2.64, "interface_dipole_eV": -0.25, "alignment": "staggered (type II), with the lower conduction edge in AgCd₂GaS₄ and the higher valence edge in CdZnTe₂"}, "standard_errors": {"work_of_separation_J_per_m2": 0.01, "valence_offset_eV": 0.13, "conduction_offset_eV": 0.13, "interface_dipole_eV": 0.07, "shortest_distance_across_A": 0.17}, "definitions": {"valence_offset_eV": "The film's valence edge less the substrate's.", "conduction_offset_eV": "The film's conduction edge less the substrate's.", "work_of_separation_J_per_m2": "The energy to part the interface into two relaxed slabs, with the film still strained.", "shortest_distance_across_A": "The shortest distance between an atom of the substrate and one of the film.", "interface_dipole_eV": "How far joining raises the film's levels against the substrate's, from where a common vacuum level puts them.", "standard_errors": "Rough allowances for tied endings, a field in a slab, charge in r²SCAN's bands or a semimetal's gap on the k-mesh. They aren't statistical, and leave out the method's own error."}, "search": ["the learned potential PET-MAD, with D3's dispersion, relaxed 64 placings of 4 pairs of endings, and has a work of separation of 0.37 J/m² for this one", "AgCd₂GaS₄ ends, before relaxing and in one cell of its face, in Cd₂S₂, AgGaS₂ at 2.2 Å", "CdZnTe₂ ends, before relaxing and in one cell of its face, in CdTe, ZnTe at 2.2 Å", "CdZnTe₂'s indices are on its ordered cell's axes, and its (100) is the (110) face of its parent zincblende"], "other_endings": ["in the same DFT with CdZnTe₂ ending in ZnTe, CdTe at 2.2 Å, which ranks 0.01 J/m² behind: valence offset +0.73 eV, conduction offset +0.03 eV, dipole −0.39 eV and work of separation 0.36 J/m², with a bare ionisation energy of 5.45 eV for CdZnTe₂ and Zn–S nearest across (its joined cell's furthest atom, of Cd, moved 1.07 Å)", "in the same DFT with AgCd₂GaS₄ ending in AgGaS₂, Cd₂S₂ at 2.0 Å and CdZnTe₂ ending in ZnTe, CdTe at 2.2 Å, which ranks 0.05 J/m² behind: valence offset +1.16 eV, conduction offset +0.46 eV, dipole +0.00 eV and work of separation 0.32 J/m², with a bare ionisation energy of 6.60 eV for AgCd₂GaS₄, a bare ionisation energy of 5.45 eV for CdZnTe₂ and Zn–S nearest across (its joined cell's furthest atom, of Zn, moved 2.32 Å; less sure, for a rearranged joined cell)", "another pair of endings ties with the first, in this ranking or in the potential's alone, so its values could have come first"], "bonding": "shortest distance across 2.64 Å (Cd–S, the film's atom first); contacts within 1.17 times their covalent radii and 0.7 Å of both atoms' shortest: Cd–S 2.2 per nm² at 2.64–2.69 Å, Te–Cd 2.2 per nm² at 2.90–2.91 Å", "structure": {"cell_A": [[6.609, 0.0, 0.0], [0.0, 13.805, 0.0], [0.0, 0.0, 60.48]], "symbols": "Ag Ga S S S Cd Cd S Ag Ga S S S Cd Cd S Ag Ga S S S Cd Cd S Ag Ga S S S Cd Cd S Ag Ga S S S Cd Cd S Ag Ga S S S Cd Cd S Ag Ga S S S Cd Cd S Ag Ga S S S Cd Cd S Ag Ga S S S Cd Cd S Ag Ga S S S Cd Cd S Ag Ga S S S Cd Cd S Ag Ga S S S Cd Cd S Zn Te Cd Te Zn Te Cd Te Zn Te Cd Te Zn Te Cd Te Zn Te Cd Te Zn Te Cd Te Zn Te Cd Te Zn Te Cd Te Zn Te Cd Te Zn Te Cd Te Zn Te Cd Te Zn Te Cd Te Zn Te Cd Te Zn Te Cd Te Zn Te Cd Te", "substrate_atoms": 96, "positions_from_the_learned_potential_A": [[3.53, 6.31, 8.6], [0.28, 0.88, 8.61], [5.91, 5.94, 7.98], [2.26, 1.44, 7.89], [5.86, 2.23, 10.07], [0.03, 4.65, 10.02], [3.3, 2.23, 10.04], [2.57, 4.67, 10.27], [0.05, 1.03, 12.23], [3.32, 5.68, 12.16], [2.58, 0.95, 12.14], [5.6, 5.62, 12.14], [2.57, 4.67, 14.05], [3.33, 2.24, 14.17], [0.03, 4.66, 14.21], [5.87, 2.24, 14.33], [3.31, 5.79, 16.23], [0.01, 1.21, 16.23], [5.85, 5.97, 16.23], [2.29, 1.23, 16.23], [5.87, 2.24, 18.12], [0.03, 4.66, 18.24], [3.33, 2.24, 18.28], [2.57, 4.67, 18.4], [0.01, 1.11, 20.29], [3.32, 5.69, 20.29], [2.54, 0.93, 20.29], [5.59, 5.68, 20.29], [2.57, 4.67, 22.19], [3.33, 2.24, 22.3], [0.03, 4.66, 22.35], [5.87, 2.24, 22.46], [3.31, 5.79, 24.36], [0.01, 1.21, 24.36], [5.85, 5.97, 24.36], [2.29, 1.23, 24.36], [5.89, 2.16, 26.32], [0.02, 4.59, 26.28], [3.34, 2.19, 26.45], [2.56, 4.61, 26.41], [0.01, 1.02, 28.58], [3.3, 5.5, 28.36], [2.57, 0.79, 28.4], [5.59, 5.62, 28.35], [2.56, 4.21, 30.01], [3.44, 1.85, 30.54], [0.12, 3.91, 29.7], [5.91, 1.96, 30.91], [3.53, 13.21, 8.6], [0.28, 7.78, 8.61], [5.91, 12.84, 7.98], [2.26, 8.34, 7.89], [5.86, 9.13, 10.07], [0.03, 11.56, 10.02], [3.3, 9.13, 10.04], [2.57, 11.57, 10.27], [0.05, 7.93, 12.23], [3.32, 12.59, 12.16], [2.58, 7.85, 12.14], [5.6, 12.52, 12.14], [2.57, 11.57, 14.05], [3.33, 9.15, 14.17], [0.03, 11.56, 14.21], [5.87, 9.14, 14.33], [3.31, 12.69, 16.23], [0.01, 8.12, 16.23], [5.85, 12.88, 16.23], [2.29, 8.13, 16.23], [5.87, 9.14, 18.12], [0.03, 11.56, 18.24], [3.33, 9.15, 18.28], [2.57, 11.57, 18.4], [0.01, 8.01, 20.29], [3.32, 12.59, 20.29], [2.54, 7.83, 20.29], [5.59, 12.58, 20.29], [2.57, 11.57, 22.19], [3.33, 9.15, 22.3], [0.03, 11.56, 22.35], [5.87, 9.14, 22.46], [3.31, 12.69, 24.36], [0.01, 8.12, 24.36], [5.85, 12.88, 24.36], [2.29, 8.13, 24.36], [5.86, 9.1, 26.3], [0.01, 11.54, 26.34], [3.3, 8.95, 26.53], [2.56, 11.4, 26.41], [0.03, 7.99, 28.46], [3.26, 12.43, 28.3], [2.58, 7.7, 28.62], [5.57, 12.44, 28.47], [2.46, 11.49, 30.18], [3.36, 9.14, 30.66], [0.12, 10.7, 29.84], [5.81, 8.65, 30.83], [4.08, 5.36, 51.86], [5.17, 3.06, 52.59], [0.3, 3.06, 50.36], [2.01, 5.36, 50.24], [3.64, 5.35, 48.12], [5.1, 3.05, 48.12], [0.35, 3.05, 45.96], [2.07, 5.35, 45.96], [3.64, 5.35, 43.8], [5.1, 3.05, 43.8], [0.35, 3.05, 41.64], [2.07, 5.35, 41.64], [3.64, 5.35, 39.48], [5.1, 3.05, 39.48], [0.32, 3.03, 37.28], [2.01, 5.34, 37.41], [3.41, 5.41, 35.18], [5.03, 3.14, 35.15], [0.35, 3.05, 33.11], [1.86, 5.46, 33.08], [4.08, 9.97, 51.86], [5.17, 7.67, 52.59], [0.3, 7.66, 50.36], [2.01, 9.96, 50.24], [3.64, 9.95, 48.12], [5.1, 7.65, 48.12], [0.35, 7.65, 45.96], [2.07, 9.95, 45.96], [3.64, 9.95, 43.8], [5.1, 7.65, 43.8], [0.35, 7.65, 41.64], [2.07, 9.95, 41.64], [3.64, 9.95, 39.48], [5.1, 7.65, 39.48], [0.35, 7.66, 37.31], [2.06, 9.99, 37.35], [3.74, 9.94, 35.28], [5.02, 7.62, 35.22], [0.18, 7.68, 33.07], [2.12, 9.75, 33.23], [4.08, 0.76, 51.86], [5.17, 12.27, 52.59], [0.3, 12.26, 50.36], [2.01, 0.76, 50.24], [3.64, 0.75, 48.12], [5.1, 12.25, 48.12], [0.35, 12.25, 45.96], [2.07, 0.75, 45.96], [3.64, 0.75, 43.8], [5.1, 12.25, 43.8], [0.35, 12.25, 41.64], [2.07, 0.75, 41.64], [3.64, 0.75, 39.48], [5.1, 12.25, 39.48], [0.34, 12.29, 37.31], [2.09, 0.75, 37.28], [3.74, 0.81, 35.15], [5.19, 12.27, 35.04], [0.91, 12.26, 33.38], [2.23, 0.88, 32.99]], "relaxed_positions_A": [[3.53, 6.31, 8.6], [0.28, 0.88, 8.61], [5.91, 5.94, 7.98], [2.26, 1.44, 7.89], [5.86, 2.23, 10.07], [0.03, 4.65, 10.02], [3.3, 2.23, 10.04], [2.57, 4.67, 10.27], [0.05, 1.03, 12.23], [3.32, 5.68, 12.16], [2.58, 0.95, 12.14], [5.6, 5.62, 12.14], [2.57, 4.67, 14.05], [3.33, 2.24, 14.17], [0.03, 4.66, 14.21], [5.87, 2.24, 14.33], [3.31, 5.79, 16.23], [0.01, 1.21, 16.23], [5.85, 5.97, 16.23], [2.29, 1.23, 16.23], [5.87, 2.24, 18.12], [0.03, 4.66, 18.24], [3.33, 2.24, 18.28], [2.57, 4.67, 18.4], [0.01, 1.11, 20.29], [3.32, 5.69, 20.29], [2.54, 0.93, 20.29], [5.59, 5.68, 20.29], [2.57, 4.67, 22.19], [3.33, 2.24, 22.3], [0.03, 4.66, 22.35], [5.87, 2.24, 22.46], [3.31, 5.79, 24.36], [0.01, 1.21, 24.36], [5.85, 5.97, 24.36], [2.29, 1.23, 24.36], [5.89, 2.16, 26.32], [0.02, 4.6, 26.3], [3.33, 2.2, 26.46], [2.56, 4.61, 26.4], [0.01, 1.01, 28.58], [3.3, 5.51, 28.36], [2.56, 0.79, 28.4], [5.59, 5.62, 28.37], [2.56, 4.19, 29.99], [3.45, 1.85, 30.55], [0.12, 3.9, 29.71], [5.91, 1.94, 30.91], [3.53, 13.21, 8.6], [0.28, 7.78, 8.61], [5.91, 12.84, 7.98], [2.26, 8.34, 7.89], [5.86, 9.13, 10.07], [0.03, 11.56, 10.02], [3.3, 9.13, 10.04], [2.57, 11.57, 10.27], [0.05, 7.93, 12.23], [3.32, 12.59, 12.16], [2.58, 7.85, 12.14], [5.6, 12.52, 12.14], [2.57, 11.57, 14.05], [3.33, 9.15, 14.17], [0.03, 11.56, 14.21], [5.87, 9.14, 14.33], [3.31, 12.69, 16.23], [0.01, 8.12, 16.23], [5.85, 12.88, 16.23], [2.29, 8.13, 16.23], [5.87, 9.14, 18.12], [0.03, 11.56, 18.24], [3.33, 9.15, 18.28], [2.57, 11.57, 18.4], [0.01, 8.01, 20.29], [3.32, 12.59, 20.29], [2.54, 7.83, 20.29], [5.59, 12.58, 20.29], [2.57, 11.57, 22.19], [3.33, 9.15, 22.3], [0.03, 11.56, 22.35], [5.87, 9.14, 22.46], [3.31, 12.69, 24.36], [0.01, 8.12, 24.36], [5.85, 12.88, 24.36], [2.29, 8.13, 24.36], [5.86, 9.09, 26.29], [0.01, 11.54, 26.34], [3.3, 8.96, 26.54], [2.56, 11.41, 26.41], [0.01, 7.99, 28.48], [3.26, 12.43, 28.3], [2.57, 7.7, 28.62], [5.57, 12.44, 28.47], [2.46, 11.48, 30.17], [3.36, 9.13, 30.69], [0.12, 10.71, 29.85], [5.8, 8.66, 30.84], [4.09, 5.38, 51.86], [5.18, 3.08, 52.6], [0.31, 3.08, 50.36], [2.03, 5.38, 50.24], [3.65, 5.37, 48.12], [5.11, 3.06, 48.12], [0.36, 3.06, 45.96], [2.08, 5.37, 45.96], [3.65, 5.37, 43.8], [5.11, 3.06, 43.8], [0.36, 3.06, 41.64], [2.08, 5.37, 41.64], [3.65, 5.37, 39.48], [5.11, 3.06, 39.48], [0.32, 3.04, 37.28], [2.0, 5.35, 37.42], [3.39, 5.41, 35.19], [5.04, 3.14, 35.15], [0.36, 3.06, 33.12], [1.89, 5.44, 33.07], [4.09, 9.98, 51.86], [5.18, 7.68, 52.6], [0.31, 7.68, 50.36], [2.03, 9.98, 50.24], [3.65, 9.97, 48.12], [5.11, 7.67, 48.12], [0.36, 7.66, 45.96], [2.08, 9.97, 45.96], [3.65, 9.97, 43.8], [5.11, 7.67, 43.8], [0.36, 7.66, 41.64], [2.08, 9.97, 41.64], [3.65, 9.97, 39.48], [5.11, 7.67, 39.48], [0.36, 7.67, 37.31], [2.06, 10.0, 37.36], [3.75, 9.94, 35.29], [5.02, 7.62, 35.23], [0.18, 7.65, 33.07], [2.11, 9.73, 33.24], [4.09, 0.78, 51.86], [5.18, 12.28, 52.6], [0.31, 12.28, 50.36], [2.03, 0.77, 50.24], [3.65, 0.76, 48.12], [5.11, 12.27, 48.12], [0.36, 12.27, 45.96], [2.08, 0.76, 45.96], [3.65, 0.76, 43.8], [5.11, 12.27, 43.8], [0.36, 12.27, 41.64], [2.08, 0.76, 41.64], [3.65, 0.76, 39.48], [5.11, 12.27, 39.48], [0.34, 12.29, 37.31], [2.09, 0.76, 37.29], [3.74, 0.82, 35.16], [5.2, 12.27, 35.02], [0.9, 12.25, 33.35], [2.22, 0.87, 32.99]], "largest_force_eV_per_A": 0.022}, "run_times": ["structure search with the learned potential PET-MAD and D3 (156 atoms): 428 s on 16 vCPUs (AMD EPYC).", "r²SCAN+rVV10 potentials and edges of a bulk crystal in our DFT code, 2 runs (4 to 16 atoms): 5 to 10 s each on 16 vCPUs (AMD EPYC).", "HSE06 band edges of a bulk crystal in our DFT code, 2 runs (4 to 16 atoms): 8 to 14 s each on 16 vCPUs (AMD EPYC).", "r²SCAN+rVV10 relaxation of a slab in our DFT code, 7 runs (60 to 156 atoms): 73 to 1,031 s each on 16 vCPUs (AMD EPYC, Intel Xeon).", "r²SCAN+rVV10 single point of a slab in our DFT code, 7 runs (60 to 156 atoms): 66 to 509 s each on 16 vCPUs (AMD EPYC, Intel Xeon)."]}